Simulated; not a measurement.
{"material": "amorphous As₃₈Si₁₄Se₃₇Te₁₁", "family": "chalcogenide glasses", "design": {"Ge": 0, "As": 38, "Sb": 0, "Si": 14, "Ga": 0, "chalcogens": {"Se": 77, "Te": 23}}, "nominal_atomic_percent": {"As": 38, "Si": 14, "Se": 36.96, "Te": 11.04}, "method": "One small cell of this glass, which a learned potential quenched from the melt. r²SCAN-D3 in the DFT code relaxed the atoms without spin, in a cell whose volume the potential had set, and HSE06 was run on the result. A gap lies between a cell's highest filled and lowest empty levels at Γ. The gap without tail states leaves about four orbitals per hundred atoms out of each band. The formation energy is from the elements' crystals, with no correction. The quench is many orders of magnitude faster than any real melt's, and the glass has no hydrogen or pores, so a deposited film may be denser or lighter. This composition may crystallise or unmix when it is really melted. In tests r²SCAN-D3 lowered the potential's resting cells by 20 to 75 meV/atom, so the potential's structures are approximate.", "check_against_measurements": "None of these values has been checked against measurements.", "atoms_in_the_cell": {"As": 30, "Se": 29, "Si": 11, "Te": 9}, "shows_crystalline_order": false, "formation_energy_ev_per_atom": -0.092, "r2scan_gap_ev": 1.112, "r2scan_gap_without_tail_states_ev": 1.707, "hse06_gap_ev": 1.507, "hse06_gap_without_tail_states_ev": 2.161, "relaxation": {"converged": true, "steps": 28, "energy_change_ev": -1.507, "largest_force_left_ev_per_angstrom": 0.026}, "structure_from_the_learned_potential": {"cubic_cell_side_angstrom": 13.554, "positions_angstrom": {"As": [[2.638, 2.936, 8.818], [9.118, 12.505, 7.883], [3.842, 2.042, 0.629], [8.674, 8.282, 8.129], [12.595, 4.022, 0.135], [11.212, 6.11, 10.119], [10.632, 9.506, 9.143], [7.062, 6.127, 10.66], [11.065, 10.176, 6.01], [11.368, 13.481, 8.334], [3.722, 6.046, 7.676], [9.698, 4.542, 3.748], [5.8, 4.191, 9.689], [1.361, 4.914, 0.038], [1.634, 13.375, 8.373], [11.601, 5.815, 4.75], [1.803, 7.08, 2.79], [11.668, 0.261, 5.887], [3.474, 5.028, 9.92], [3.467, 10.44, 6.757], [2.297, 2.928, 12.444], [9.769, 12.239, 5.494], [0.343, 4.929, 7.261], [9.868, 5.938, 1.676], [12.266, 5.569, 2.177], [11.031, 0.451, 12.685], [11.397, 12.587, 1.218], [2.601, 4.091, 6.632], [8.128, 1.263, 7.896], [10.824, 8.348, 11.333]], "Se": [[9.81, 12.357, 11.372], [8.196, 1.704, 5.51], [3.396, 7.475, 1.007], [6.427, 9.305, 2.549], [8.009, 2.335, 1.921], [5.127, 0.463, 7.07], [1.911, 4.686, 2.382], [8.733, 8.919, 12.446], [2.584, 13.487, 0.577], [13.343, 7.586, 1.524], [3.268, 10.633, 3.106], [12.05, 10.512, 0.16], [0.262, 3.308, 9.061], [5.791, 10.326, 6.083], [5.42, 6.954, 12.274], [13.222, 0.136, 11.703], [5.978, 9.837, 9.737], [13.076, 2.037, 1.428], [12.692, 3.806, 5.487], [0.472, 11.323, 7.719], [4.869, 2.669, 4.134], [2.699, 8.81, 10.291], [4.595, 10.586, 13.062], [7.533, 5.31, 4.445], [6.365, 12.895, 3.384], [5.694, 4.867, 1.243], [5.898, 5.052, 7.443], [9.063, 11.889, 1.365], [5.676, 1.712, 12.617]], "Si": [[9.88, 10.807, 13.074], [6.078, 0.926, 5.029], [6.577, 3.749, 3.033], [6.936, 3.304, 0.124], [13.508, 12.287, 5.654], [3.201, 12.858, 6.653], [0.872, 1.223, 13.324], [4.698, 8.95, 11.428], [4.394, 9.442, 1.501], [5.409, 10.863, 3.9], [3.847, 10.438, 9.134]], "Te": [[9.397, 5.761, 8.248], [3.295, 12.642, 10.239], [12.612, 7.833, 8.713], [1.854, 0.125, 4.686], [10.393, 2.325, 8.736], [9.248, 8.374, 5.426], [8.562, 4.399, 12.086], [9.816, 8.384, 2.491], [12.799, 10.471, 4.067]]}}, "structure_relaxed_by_dft": {"cubic_cell_side_angstrom": 13.554, "positions_angstrom": {"As": [[2.109, 2.88, 9.02], [9.304, 12.157, 8.09], [3.597, 1.951, 0.642], [9.415, 8.047, 8.778], [12.565, 4.253, 13.329], [12.245, 6.757, 11.158], [11.213, 9.631, 9.355], [6.835, 5.625, 10.453], [11.277, 9.819, 6.276], [11.468, 13.402, 8.216], [3.608, 5.538, 7.381], [9.937, 4.7, 3.429], [5.082, 3.886, 10.092], [1.388, 5.019, 13.189], [1.537, 13.316, 8.333], [11.448, 6.154, 4.779], [1.927, 7.21, 2.301], [11.476, 13.497, 5.702], [2.956, 5.114, 9.773], [3.421, 10.383, 6.649], [2.237, 2.901, 12.317], [9.749, 11.709, 5.671], [13.543, 5.022, 7.483], [9.838, 6.284, 1.495], [12.269, 5.788, 1.722], [10.66, 0.877, 12.727], [10.99, 13.247, 1.459], [2.018, 3.757, 6.673], [7.968, 0.731, 7.913], [11.526, 9.036, 11.73]], "Se": [[9.55, 12.646, 11.594], [8.101, 1.186, 5.511], [3.502, 7.558, 0.504], [6.495, 9.436, 2.353], [8.122, 2.304, 1.877], [4.859, 0.471, 6.988], [1.898, 4.826, 1.999], [9.224, 9.1, 12.582], [2.242, 13.474, 0.447], [13.459, 7.738, 1.002], [3.188, 10.52, 2.691], [12.027, 11.283, 0.519], [13.305, 3.388, 9.271], [5.724, 10.371, 5.815], [6.289, 7.247, 12.206], [12.807, 0.448, 11.657], [6.302, 10.257, 9.497], [13.002, 2.381, 1.277], [11.94, 4.109, 5.946], [0.454, 11.245, 7.562], [4.948, 2.817, 4.183], [3.402, 8.49, 10.078], [5.079, 10.644, 12.807], [7.778, 5.076, 4.437], [5.571, 13.108, 3.16], [5.694, 4.727, 1.185], [5.533, 4.089, 7.709], [8.843, 12.122, 1.578], [5.528, 1.378, 12.841]], "Si": [[9.859, 11.153, 13.34], [5.906, 0.875, 4.998], [6.687, 3.704, 2.989], [6.843, 3.068, 0.095], [13.391, 12.09, 5.489], [3.028, 12.758, 6.575], [0.667, 1.362, 13.178], [5.329, 9.028, 11.18], [4.528, 9.468, 1.167], [5.268, 10.875, 3.653], [4.048, 10.436, 8.986]], "Te": [[10.523, 5.814, 9.437], [3.015, 12.404, 10.241], [13.499, 8.347, 9.46], [1.747, 13.448, 4.532], [10.088, 2.003, 8.718], [9.512, 7.921, 5.804], [8.385, 4.022, 11.873], [10.021, 8.491, 2.801], [12.783, 10.071, 4.124]]}}, "run_times": ["a learned potential's quench at 0.5 K/ps in LAMMPS, 4 melts to a run, 4 runs (400 atoms): 4,785 to 5,767 s each on 4 vCPUs (AMD EPYC).", "a learned potential's quench of 6 small cells in LAMMPS (79 atoms): 261 s on 4 vCPUs (AMD EPYC).", "r²SCAN-D3 relaxation, 6 runs (78 to 80 atoms): 95 to 400 s each on 16 vCPUs (AMD EPYC, Intel Xeon).", "r²SCAN-D3 single point, 6 runs (78 to 80 atoms): 10 to 20 s each on 16 vCPUs (AMD EPYC, Intel Xeon).", "HSE06 single point, 6 runs (78 to 80 atoms): 26 to 78 s each on 16 vCPUs (AMD EPYC, Intel Xeon)."]}